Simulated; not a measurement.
{"series": "Paramagnetic pairs with B on a site of C in 4H-SiC, at the charge 0", "what_changes": "its partner (a small v is a vacancy)", "about": "These values are gathered from the members' own records, and the series may have further members that aren't given here. A pair of members is compared in the methods that have both. The methods disagree on it if two put it in opposite orders, each by more than any stated margin, and it's otherwise too close to tell if one is within that margin. Signs are counted likewise. A percentage is null where the mean size is within the margin. Agreement between methods doesn't show that they're right.", "quantities": [{"quantity": "the principal hyperfine coupling of ¹³C, for the shell and along the axis where it's largest in HSE06, in MHz", "methods_and_checks": ["These are calculated by DFT in VASP, in HSE06, a dielectric-dependent PBE0, r²SCAN and PBEsol, all at HSE06's static structure, with no spin–orbit coupling. Even in the hybrids, a small isotropic part can be off by tens of per cent or more for that reason, as each record's tests on radicals show. Each cell has one k-point. For the same spin density a coupling goes as 1/S. Against measured couplings, HSE06's median error in size was 7% for nuclei other than transition-metal guests' own, which passed our check, and 39% for those, which missed it: d³ and d⁵ ions were too small, and the d⁷ and d⁸ ions of Co, Ni and Cu too large."], "members": [{"member": "Be_Si, S = 1/2", "note": "on the hexagonal site of Si and the quasi-cubic site of C; never the lowest charge; its spin is spread widely. In PBEsol this coupling differs between the one k-point and a mesh by 12% of the larger.", "HSE06": 27.5, "DD-PBE0": 23.9, "r²SCAN": 26.2, "PBEsol": 17.8}, {"member": "C_i, S = 1/2", "note": "on the quasi-cubic site of C; never the lowest charge", "HSE06": 152.0, "DD-PBE0": 141.0, "r²SCAN": 185.0, "PBEsol": 117.0}, {"member": "Ge_Si, S = 1/2", "note": "on the hexagonal site of Si and the quasi-cubic site of C", "HSE06": 42.0, "DD-PBE0": 38.5, "r²SCAN": 47.8, "PBEsol": 30.9}, {"member": "Mg_Si, S = 1/2", "note": "on the hexagonal site of Si and the quasi-cubic site of C; never the lowest charge. In PBEsol this coupling differs between the one k-point and a mesh by 12% of the larger.", "HSE06": 134.0, "DD-PBE0": 114.0, "r²SCAN": 139.0, "PBEsol": 75.1}, {"member": "O_C, S = 1/2", "note": "on the hexagonal site of C and the quasi-cubic site of C. In PBEsol this coupling differs between the one k-point and a mesh by 16% of the larger.", "HSE06": 20.1, "DD-PBE0": 19.9, "r²SCAN": 21.4, "PBEsol": 18.8}, {"member": "O_i, S = 1/2", "note": "on the hexagonal site of C; never the lowest charge", "HSE06": 109.0, "DD-PBE0": 107.0, "r²SCAN": 117.0, "PBEsol": 102.0}, {"member": "S_C, S = 1/2", "note": "on the hexagonal site of C and the quasi-cubic site of C; its spin is spread widely. In PBEsol this coupling differs between the one k-point and a mesh by 10% of the larger.", "HSE06": 39.6, "DD-PBE0": 38.4, "r²SCAN": 42.6, "PBEsol": 34.4}, {"member": "Si_C, S = 1/2", "note": "on the quasi-cubic site of C and the quasi-cubic site of C. In PBEsol this coupling differs between the one k-point and a mesh by 14% of the larger.", "HSE06": 32.3, "DD-PBE0": 30.5, "r²SCAN": 35.8, "PBEsol": 27.3}, {"member": "v_C, S = 1/2", "note": "on the quasi-cubic site of C and the quasi-cubic site of C. In PBEsol this coupling differs between the one k-point and a mesh by 11% of the larger.", "HSE06": 32.9, "DD-PBE0": 32.3, "r²SCAN": 36.7, "PBEsol": 31.0}], "agreement": {"margin": 1.0, "all methods": {"on_each_member's_sign": {"agree": 9, "disagree": 0}, "on_each_pair's_order": {"agree": 31, "disagree": 2, "too_close_to_tell": 3}}, "DD-PBE0 against HSE06": {"on_each_member's_sign": {"agree": 9, "disagree": 0}, "on_each_pair's_order": {"agree": 34, "disagree": 0, "too_close_to_tell": 2}, "mean_difference": -4.88, "mean_absolute_difference_as_percent_of_the_mean_size": 7.4, "mean_absolute_difference_in_changes_between_members_as_percent_of_their_mean_size": 11.6}, "r²SCAN against HSE06": {"on_each_member's_sign": {"agree": 9, "disagree": 0}, "on_each_pair's_order": {"agree": 35, "disagree": 0, "too_close_to_tell": 1}, "mean_difference": 6.9, "mean_absolute_difference_as_percent_of_the_mean_size": 11.0, "mean_absolute_difference_in_changes_between_members_as_percent_of_their_mean_size": 16.3}, "PBEsol against HSE06": {"on_each_member's_sign": {"agree": 9, "disagree": 0}, "on_each_pair's_order": {"agree": 31, "disagree": 2, "too_close_to_tell": 3}, "mean_difference": -15.0, "mean_absolute_difference_as_percent_of_the_mean_size": 22.9, "mean_absolute_difference_in_changes_between_members_as_percent_of_their_mean_size": 34.3}}}, {"quantity": "the principal hyperfine coupling of ²⁹Si, for the shell and along the axis where it's largest in HSE06, in MHz", "methods_and_checks": ["These are calculated by DFT in VASP, in HSE06, a dielectric-dependent PBE0, r²SCAN and PBEsol, all at HSE06's static structure, with no spin–orbit coupling. Even in the hybrids, a small isotropic part can be off by tens of per cent or more for that reason, as each record's tests on radicals show. Each cell has one k-point. For the same spin density a coupling goes as 1/S. Against measured couplings, HSE06's median error in size was 7% for nuclei other than transition-metal guests' own, which passed our check, and 39% for those, which missed it: d³ and d⁵ ions were too small, and the d⁷ and d⁸ ions of Co, Ni and Cu too large."], "members": [{"member": "Be_Si, S = 1/2", "note": "on the hexagonal site of Si and the quasi-cubic site of C; never the lowest charge; its spin is spread widely", "HSE06": 11.7, "DD-PBE0": 9.69, "r²SCAN": 9.7, "PBEsol": 5.87}, {"member": "C_i, S = 1/2", "note": "on the quasi-cubic site of C; never the lowest charge", "HSE06": -173.0, "DD-PBE0": -168.0, "r²SCAN": -172.0, "PBEsol": -154.0}, {"member": "Ge_Si, S = 1/2", "note": "on the hexagonal site of Si and the quasi-cubic site of C. In PBEsol this coupling differs between the one k-point and a mesh by 11% of the larger.", "HSE06": -60.1, "DD-PBE0": -55.4, "r²SCAN": -55.7, "PBEsol": -51.4}, {"member": "Mg_Si, S = 1/2", "note": "on the hexagonal site of Si and the quasi-cubic site of C; never the lowest charge", "HSE06": 29.3, "DD-PBE0": 24.6, "r²SCAN": 25.5, "PBEsol": 14.5}, {"member": "O_C, S = 1/2", "note": "on the hexagonal site of C and the quasi-cubic site of C", "HSE06": -476.0, "DD-PBE0": -441.0, "r²SCAN": -532.0, "PBEsol": -360.0}, {"member": "O_i, S = 1/2", "note": "on the hexagonal site of C; never the lowest charge. In PBEsol this coupling differs between the one k-point and a mesh by 14% of the larger.", "HSE06": -92.4, "DD-PBE0": -90.5, "r²SCAN": -97.7, "PBEsol": -89.6}, {"member": "S_C, S = 1/2", "note": "on the hexagonal site of C and the quasi-cubic site of C; its spin is spread widely", "HSE06": -101.0, "DD-PBE0": -91.9, "r²SCAN": -111.0, "PBEsol": -75.3}, {"member": "Si_C, S = 1/2", "note": "on the quasi-cubic site of C and the quasi-cubic site of C", "HSE06": -110.0, "DD-PBE0": -105.0, "r²SCAN": -106.0, "PBEsol": -95.7}, {"member": "v_C, S = 1/2", "note": "on the quasi-cubic site of C and the quasi-cubic site of C. In PBEsol this coupling differs between the one k-point and a mesh by 17% of the larger.", "HSE06": -225.0, "DD-PBE0": -221.0, "r²SCAN": -254.0, "PBEsol": -218.0}], "agreement": {"margin": 1.0, "all methods": {"on_each_member's_sign": {"agree": 9, "disagree": 0}, "on_each_pair's_order": {"agree": 34, "disagree": 2}}, "DD-PBE0 against HSE06": {"on_each_member's_sign": {"agree": 9, "disagree": 0}, "on_each_pair's_order": {"agree": 36, "disagree": 0}, "mean_difference": 6.44, "mean_absolute_difference_as_percent_of_the_mean_size": 5.6, "mean_absolute_difference_in_changes_between_members_as_percent_of_their_mean_size": 6.7}, "r²SCAN against HSE06": {"on_each_member's_sign": {"agree": 9, "disagree": 0}, "on_each_pair's_order": {"agree": 35, "disagree": 1}, "mean_difference": -10.7, "mean_absolute_difference_as_percent_of_the_mean_size": 9.0, "mean_absolute_difference_in_changes_between_members_as_percent_of_their_mean_size": 12.3}, "PBEsol against HSE06": {"on_each_member's_sign": {"agree": 9, "disagree": 0}, "on_each_pair's_order": {"agree": 35, "disagree": 1}, "mean_difference": 19.2, "mean_absolute_difference_as_percent_of_the_mean_size": 16.7, "mean_absolute_difference_in_changes_between_members_as_percent_of_their_mean_size": 22.1}}}]}